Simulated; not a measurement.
{"title": "Os dissolved in IrAl", "series": ["Guests in IrAl, on the Al site", "Guests in IrAl, on the Ir site", "Os in intermetallic compounds, on a host atom's site"], "method": "Plane-wave PAW DFT in our DFT code, in a neutral periodic cell of the ideal crystal, of fixed size, at 0 K, with no zero-point energy or spin–orbit coupling. The learned potential PET-OMat-S 1.0 proposed starting structures, and gives none of the values. r²SCAN relaxed them with quicker settings: a 2×2×2 k-mesh, a smearing of 0.2 eV, coarser grids, larger cores for a host's late metals, and plane waves that fade out around 390 eV. r²SCAN's energies are single points at those structures, on a 5×5×5 mesh (interpolated from a coarser one) with that cutoff at 570 eV and a search for lower electronic and magnetic states, and are extrapolated from a smearing of 0.1 eV to none. PBEsol, RPBE and optB86b-vdW gave single points on the coarse mesh, with spin only where r²SCAN has moments and with those structures stretched to each one's own lattice, and take r²SCAN's correction for the mesh.", "definitions": "A solution energy is that of putting one guest atom in the crystal, and is positive where that costs energy. The guest comes from hexagonal close-packed Os. A removed host atom joins its own pure element (face-centred cubic Ir; face-centred cubic Al), so energies for different sites aren't for one equilibrium. A relaxation volume is by how much the defect would swell a free crystal, from the cell's pressure. The strain energy is roughly what that swelling would take off the solution energy, and hasn't been taken off.", "known_errors": "These solution energies haven't been checked against measurements. In tests, a final mesh 1.6 times as dense moved 9 solution energies by 0.03 eV on average (0.9% of their size, and 0.06 eV at most). Cells of twice the size moved 15 solution energies by 0.05 eV on average (1.4% of their size, and 0.19 eV at most). VASP in our DFT code's place moved 9 solution energies by 0.01 eV on average (0.3% of their size, and 0.03 eV at most).", "host": {"name": "IrAl", "structure": "CsCl type", "space_group": "Pm-3m (221)", "r²SCAN lattice constants, Å": [2.994, 2.994, 2.994], "r²SCAN bulk modulus, GPa": 250, "supercell": "108 sites, at least 12.7 Å from their images", "formation energy, eV per atom": {"r²SCAN": -1.04, "PBEsol": -0.93, "RPBE": -0.92, "optB86b-vdW": -0.93}, "r²SCAN mean Bader charges, e": {"Ir": -2.33, "Al": 2.33}}, "sites": {"on the Ir site": {"solution energy, eV": {"against pure Ir": {"r²SCAN": 0.36, "PBEsol": 0.43, "RPBE": 0.43, "optB86b-vdW": 0.4}}, "agreement": "r²SCAN, PBEsol, RPBE and optB86b-vdW put it from 0.36 to 0.43 eV, a spread of 19% of r²SCAN's value.", "in r²SCAN": {"guest's nearest atoms' distances, Å": {"Al": [2.57, 2.57, 2.57, 2.57, 2.57, 2.57, 2.57, 2.57], "Ir": [3.01, 3.01, 3.01, 3.01, 3.01, 3.01]}, "guest's Bader charge, e": -2.46, "guest's Bader volume, Å³": 23.3, "guest's moment, μB": 0.0, "relaxation volume, Å³": -0.7, "those distances in the perfect crystal, Å": {"Al": [2.59, 2.59, 2.59, 2.59, 2.59, 2.59, 2.59, 2.59], "Ir": [2.99, 2.99, 2.99, 2.99, 2.99, 2.99]}, "guest's distance from the site, Å": 0.0, "largest move of a host atom, Å": 0.02, "strain energy of the fixed cell, eV": 0.0, "atoms around the guest (x y z from it, Å)": "Al -1.48 -1.48 1.48; Al 1.49 -1.48 -1.48; Al -1.48 -1.48 -1.49; Al 1.48 1.49 1.49; Al -1.49 1.49 -1.48; Al 1.48 1.49 -1.49; Al -1.49 1.48 1.49; Al 1.49 -1.48 1.49; Ir 3.01 0.00 0.00; Ir 0.00 0.00 -3.01; Ir -3.01 0.00 0.00; Ir 0.00 3.01 0.00; Ir 0.00 -3.01 0.00; Ir 0.00 0.00 3.01"}}, "on the Al site": {"solution energy, eV": {"against pure Al": {"r²SCAN": 5.05, "PBEsol": 4.79, "RPBE": 4.53, "optB86b-vdW": 4.66}}, "agreement": "r²SCAN, PBEsol, RPBE and optB86b-vdW put it from 4.53 to 5.05 eV, a spread of 10% of r²SCAN's value.", "in r²SCAN": {"guest's nearest atoms' distances, Å": {"Ir": [2.65, 2.65, 2.65, 2.65, 2.65, 2.65, 2.65, 2.65], "Al": [2.94, 2.95, 2.95, 2.95, 2.95, 2.95]}, "guest's Bader charge, e": -0.2, "guest's Bader volume, Å³": 15.2, "guest's moment, μB": 0.0, "relaxation volume, Å³": 4.3, "those distances in the perfect crystal, Å": {"Ir": [2.59, 2.59, 2.59, 2.59, 2.59, 2.59, 2.59, 2.59], "Al": [2.99, 2.99, 2.99, 2.99, 2.99, 2.99]}, "guest's distance from the site, Å": 0.0, "largest move of a host atom, Å": 0.06, "strain energy of the fixed cell, eV": 0.01, "atoms around the guest (x y z from it, Å)": "Ir -1.53 -1.53 -1.53; Ir 1.53 -1.53 -1.53; Ir -1.53 1.53 -1.53; Ir 1.53 1.53 -1.53; Ir -1.53 1.53 1.53; Ir 1.53 -1.53 1.53; Ir -1.53 -1.53 1.53; Ir 1.53 1.53 1.53; Al 0.00 0.00 -2.94; Al 0.00 0.00 2.95; Al 2.95 0.00 0.00; Al -2.95 0.00 0.00; Al 0.00 2.95 0.00; Al 0.00 -2.95 0.00"}}}, "notes_on_the_results": {"doubts": ["In r²SCAN this ideal crystal would gain by forming vacancies at any chemical potentials, so a real one probably differs from it, and nothing is given for an equilibrium."]}, "run_times": ["r²SCAN relaxation of the perfect supercell, in our DFT code (108 atoms): 48 s on 16 vCPUs (AMD EPYC).", "r²SCAN single points at the full cutoff, on the fine mesh with a search for lower electronic states, and on the coarse mesh, in our DFT code, 3 runs (108 atoms): 34 to 67 s each on one H100.", "single points in PBEsol, RPBE, optB86b-vdW, in our DFT code, 3 runs (108 atoms): 10 to 11 s each on one H100.", "relaxations of a reference crystal or molecule in each functional, in our DFT code, 8 runs (1 to 2 atoms): 6 to 20 s each on 8 vCPUs (AMD EPYC).", "a search for single sites' forms with the learned potential PET-OMat-S 1.0, which only proposes structures, 2 runs (108 atoms): 46 to 47 s each on 4 vCPUs (AMD EPYC).", "r²SCAN relaxations of one site, in our DFT code, 2 runs (108 atoms): 92 to 131 s each on 8 vCPUs (AMD EPYC 9755)."]}